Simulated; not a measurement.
{"series": "Adsorption of compounds of Ru on bare monoclinic HfO₂(001)", "what_changes": "the ligands", "about": "These values are gathered from the members' own records, and the series may have further members that aren't given here. A pair of members is compared in the methods that have both. The methods disagree on it if two put it in opposite orders, each by more than any stated margin, and it's otherwise too close to tell if one is within that margin. Signs are counted likewise. A percentage is null where the mean size is within the margin. Agreement between methods doesn't show that they're right.", "quantities": [{"quantity": "adsorption energy, in eV", "methods_and_checks": ["Plane-wave PAW DFT, with one adsorbate in a periodic slab's cell. A learned potential proposed the poses, r²SCAN+rVV10 relaxed the best, and the other functionals took its lowest structure, which they relaxed again on metals and left as it was elsewhere, so another form may be lower in them. Each value is for the lowest structure found in which the adsorbate stays whole, counted from the clean slab and the free adsorbate, and is negative for binding. A member that reacted in every start, or in effect in its lowest structure, is missing. Reactions weren't searched for and no barrier was calculated, so a member with no remark on a lower product may be only metastable too. Members can also differ in their cell, as each one's coverage shows, and unlike surfaces in their slab's thickness and in how fully they're ended."], "members": [{"member": "RuO4", "note": "0.9 per nm²; O bonded to the surface's Hf at 2.14 Å, with 1 Hf–O bond of the slab opened; counted from a metastable form of the clean slab; its class is unchecked against measurements", "r²SCAN+rVV10": -3.09, "rev-vdW-DF2": -2.2, "RPBE-D3": -1.23, "HSE06-D3": -3.58, "ωB97M-V": -4.13}, {"member": "RuCp2", "note": "0.9 per nm²; C bonded to the surface's Hf at 2.59 Å, with 1 Hf–O bond of the slab opened; counted from a metastable form of the clean slab; its class is unchecked against measurements", "r²SCAN+rVV10": -1.31, "rev-vdW-DF2": -0.96, "RPBE-D3": -0.89, "HSE06-D3": -1.43, "ωB97M-V": -1.26}, {"member": "Ru(EtCp)2", "note": "0.9 per nm²; Ru bonded to the surface's O at 2.07 Å, with 3 Ru–C bonds much stretched, with 1 Hf–O bond of the slab opened; counted from a metastable form of the clean slab; its class is unchecked against measurements; its own record has a doubt", "r²SCAN+rVV10": -1.38, "rev-vdW-DF2": -0.81, "RPBE-D3": -0.71, "HSE06-D3": -1.56, "ωB97M-V": -1.35}], "agreement": {"margin": 0.05, "all methods": {"on_each_member's_sign": {"agree": 3, "disagree": 0}, "on_each_pair's_order": {"agree": 2, "disagree": 1}}, "rev-vdW-DF2 against r²SCAN+rVV10": {"on_each_member's_sign": {"agree": 3, "disagree": 0}, "on_each_pair's_order": {"agree": 2, "disagree": 1}, "mean_difference": 0.603, "mean_absolute_difference_as_percent_of_the_mean_size": 31.3, "mean_absolute_difference_in_changes_between_members_as_percent_of_their_mean_size": 30.3}, "RPBE-D3 against r²SCAN+rVV10": {"on_each_member's_sign": {"agree": 3, "disagree": 0}, "on_each_pair's_order": {"agree": 2, "disagree": 1}, "mean_difference": 0.983, "mean_absolute_difference_as_percent_of_the_mean_size": 51.0, "mean_absolute_difference_in_changes_between_members_as_percent_of_their_mean_size": 80.9}, "HSE06-D3 against r²SCAN+rVV10": {"on_each_member's_sign": {"agree": 3, "disagree": 0}, "on_each_pair's_order": {"agree": 3, "disagree": 0}, "mean_difference": -0.263, "mean_absolute_difference_as_percent_of_the_mean_size": 13.7, "mean_absolute_difference_in_changes_between_members_as_percent_of_their_mean_size": 20.8}, "ωB97M-V against r²SCAN+rVV10": {"on_each_member's_sign": {"agree": 3, "disagree": 0}, "on_each_pair's_order": {"agree": 3, "disagree": 0}, "mean_difference": -0.32, "mean_absolute_difference_as_percent_of_the_mean_size": 19.4, "mean_absolute_difference_in_changes_between_members_as_percent_of_their_mean_size": 61.2}}}]}